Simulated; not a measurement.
{"formula": "La3Rh8Pd", "space_group": "R-3m", "property": "Bader charges", "method": {"name": "r²SCAN, with Bader's analysis of the density", "program": "our DFT code", "known_error": "In our tests on over 100 crystals, our DFT code's and VASP's mean charges of an element differed by 0.01 e in the median, and by about 0.3 e at most, in perchlorates, where our DFT code's match a calculation with all the electrons."}, "notes": ["Sites are numbered by element in the order of the structure's list, and are given only where an element's atoms differ by 0.05 e or more.", "A Bader charge is not an oxidation state: in a salt it's usually smaller, and in an alloy it also counts how the atoms share the space.", "Our own script averages the atoms' charges, and gives any maximum of the density on a bond between two like atoms of a non-metal or metalloid to those atoms.", "Electrons between the atoms, as in an electride, count as an atom's unless the density has a maximum there."], "structure": {"cell": {"a": 5.33, "c": 26.64}, "sites": [["La", "3a", 0, 0, 0], ["La", "6c", 0, 0, 0.1369], ["Rh", "6c", 0, 0, 0.3324], ["Rh", "18h", 0.1664, 0.8336, 0.253], ["Pd", "3b", 0, 0, 0.5]], "relaxed_in": "r²SCAN", "starting_structure": "a guess, made by putting other elements into another crystal's structure, and relaxing or resizing it with learned potentials"}, "values": {"mean_charges_e": {"La": 1.47, "Rh": -0.47, "Pd": -0.66}, "charges_of_unlike_sites_e": {"La1": 1.58, "La2": 1.42, "Rh1": -0.31, "Rh2": -0.52}, "mean_basin_volumes_Å3": {"La": 20.0, "Rh": 17.5, "Pd": 18.8}}, "ground_state": {"method": "r²SCAN", "program": "our DFT code", "energy_above_hull_meV_per_atom": 9, "magnetic_order": "none"}, "run_times": {"this_property": ["Our DFT code, r²SCAN single point with Bader charges (12 atoms, 500 k-points): 36 s on 4 vCPUs (AMD EPYC)."]}}